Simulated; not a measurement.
{"material": "Pnnm RuAs₂(001) on P2₁/m V₂O₅(001)", "family": "junctions of semiconductors and insulators", "design": {"substrate": "V2O5", "film": "RuAs2", "fit": 1}, "method": "One abrupt interface between two stoichiometric slabs in vacuum, at 0 K, with the film strained to the substrate. Indices are on the axes of each space group's standard setting. Each crystal was relaxed beforehand in r²SCAN+rVV10 in VASP. The learned potential PET-MAD ranked its faces and endings, and with D3 chose the arrangement, and but for magnetic metals and some other magnets set the film's thinning and inner displacements and each slab's far face, which DFT holds as they are. r²SCAN+rVV10 in our DFT code (PAW, 480 eV, dipole correction) relaxed up to 6 Å on each side of the interface, and the same atoms of each slab alone, for up to three pairs of endings. The values are those of the pair with the highest work of separation less the cost of its two cuts, which is the potential's less what the bare slabs gain in DFT. Band edges are those of the unstrained bulk crystals in HSE06, plus any spin–orbit shift from r²SCAN in VASP, lined up by the atoms' potentials in each slab's middle, and followed to the interface along any field there.", "check_against_measurements": {"summary": "The valence offsets were compared with published measurements on 103 pairs, whatever face was measured, and the conduction offsets on 40, many of them derived from measured gaps. They were 0.91 and 0.93 eV off (root mean square). Half of the valence offsets were within 0.38 eV, but 19 missed by over 1 eV, and the worst by 3.9 eV. Sorted afterwards, those with a face that is said to be made neutral by a partly filled plane, or with a warning of a field, did no better than predicting no change, and those with a gap of over 6 eV were about 1.2 eV off. The work and the dipole are unchecked. About a fifth of the library was added after this comparison: most of its magnets, ordered alloys and semimetals, every crystal of over 24 atoms, and those with Pr, Nd or a noble gas.", "properties": {"valence offset": {"bar": "missed, with a mean error in a change of 0.92 eV, against a bar of 0.35 and 1.76 for predicting no change", "least_change_taken_as_resolved": "0.95 eV"}, "conduction offset": {"bar": "missed, with a mean error in a change of 0.70 eV, against a bar of 0.35 and 1.42 for predicting no change", "least_change_taken_as_resolved": "0.95 eV"}}}, "warnings": ["Nothing tests how far the two crystals would react in time, or whether this interface could be grown. Other faces, endings or oxygen contents can give very different values."], "caution": "Some of these results are doubtful; see the notes after them.", "substrate": {"formula": "V2O5", "space_group": "P2_1/m", "lattice_lengths_A": [6.248, 3.549, 6.996], "face": "(001)", "cells_in_the_ending": 1, "outer_planes_before_relaxing": "O, VO at 1.5 Å, O₂ at 2.2 Å, V at 2.8 Å", "on_the_relaxed_bare_face": "each element's outermost atom lies at a depth of 0.0 Å for O and 1.5 Å for V", "hse06_gap_eV": 2.83, "r2scan_rvv10_gap_without_spin_orbit_coupling_eV": 1.75, "spin_orbit_coupling_included": false, "bare_ionisation_energy_eV": 9.77, "bare_electron_affinity_eV": 6.94}, "film": {"formula": "RuAs2", "space_group": "Pnnm", "lattice_lengths_A": [5.427, 6.193, 2.992], "face": "(001)", "cells_in_the_ending": 1, "outer_planes_before_relaxing": "RuAs₂, RuAs₂ at 1.5 Å, RuAs₂ at 3.0 Å", "on_the_relaxed_bare_face": "each element's outermost atom lies at a depth of 0.0 Å for As and 0.1 Å for Ru", "note": "The lattice lengths are the unstrained crystal's, and the bare levels the strained film's.", "hse06_gap_eV": 1.0, "r2scan_rvv10_gap_without_spin_orbit_coupling_eV": 0.62, "spin_orbit_coupling_included": true, "bare_ionisation_energy_eV": 5.23, "bare_electron_affinity_eV": 4.24}, "fit": "2 cells of RuAs₂(001) on 3 of V₂O₅(001), with [010] along [100], in 66.5 Å² and 216 atoms; the film is strained by +0.9% and −1.9% in the plane and +0.6% along its normal", "values": {"valence_offset_eV": 1.97, "conduction_offset_eV": 0.13, "work_of_separation_J_per_m2": 1.13, "shortest_distance_across_A": 1.87, "interface_dipole_eV": -2.57, "alignment": "between types I and II, as the two conduction edges are nearly level"}, "standard_errors": {}, "definitions": {"valence_offset_eV": "The film's valence edge less the substrate's.", "conduction_offset_eV": "The film's conduction edge less the substrate's.", "work_of_separation_J_per_m2": "The energy to part the interface into two relaxed slabs, with the film still strained.", "shortest_distance_across_A": "The shortest distance between an atom of the substrate and one of the film.", "interface_dipole_eV": "How far joining raises the film's levels against the substrate's, from where a common vacuum level puts them."}, "search": ["the learned potential PET-MAD, with D3's dispersion, relaxed 32 placings, and has a work of separation of 1.21 J/m² for this one", "V₂O₅ ends, before relaxing and in one cell of its face, in O, VO at 1.5 Å, O₂ at 2.2 Å, V at 2.8 Å", "RuAs₂ ends, before relaxing and in one cell of its face, in RuAs₂, RuAs₂ at 1.5 Å, RuAs₂ at 3.0 Å"], "other_endings": [], "bonding": "shortest distance across 1.87 Å (Ru–O, the film's atom first); contacts within 1.17 times their covalent radii and 0.7 Å of both atoms' shortest: Ru–O 4.5 per nm² at 1.87–2.17 Å", "structure": {"cell_A": [[0.0, 6.248, 0.0], [-10.647, 0.0, 0.0], [0.0, 0.0, 57.6]], "symbols": "O O V O O V O O V O O V O O O O V O O V O O V O O V O O O O V O O V O O V O O V O O O O V O O V O O V O O V O O O O V O O V O O V O O V O O O O V O O V O O V O O V O O O O V O O V O O V O O V O O O O V O O V O O V O O V O O O O V O O V O O V O O V O O Ru As As Ru As As Ru As As Ru As As Ru As As Ru As As Ru As As Ru As As Ru As As Ru As As Ru As As Ru As As Ru As As Ru As As Ru As As Ru As As Ru As As Ru As As Ru As As Ru As As Ru As As Ru As As Ru As As Ru As As Ru As As Ru As As Ru As As Ru As As Ru As As Ru As As", "substrate_atoms": 126, "positions_from_the_learned_potential_A": [[-4.43, 1.88, 6.98], [-4.44, 5.88, 8.36], [-4.43, 1.48, 8.49], [-6.21, 1.51, 9.1], [-4.44, 3.38, 9.23], [-4.44, 4.91, 9.78], [-6.21, 5.21, 10.24], [-4.44, 0.82, 10.73], [-6.21, 1.13, 11.17], [-6.21, 2.66, 11.7], [-4.44, 4.53, 11.87], [-6.21, 4.57, 12.48], [-6.21, 0.15, 12.6], [-4.44, 1.95, 13.97], [-6.21, 4.15, 13.98], [-4.44, 5.95, 15.35], [-4.44, 1.55, 15.5], [-6.21, 1.56, 16.1], [-4.44, 3.43, 16.25], [-4.44, 4.97, 16.78], [-6.21, 5.29, 17.26], [-4.44, 0.85, 17.7], [-6.21, 1.16, 18.17], [-6.21, 2.71, 18.7], [-4.44, 4.58, 18.86], [-6.21, 4.58, 19.46], [-6.21, 0.19, 19.6], [-4.44, 1.99, 20.97], [-6.21, 4.18, 20.98], [-4.42, 6.02, 22.36], [-4.44, 1.63, 22.48], [-6.21, 1.62, 23.1], [-4.43, 3.5, 23.23], [-4.42, 5.03, 23.75], [-6.2, 5.33, 24.26], [-4.43, 0.97, 24.74], [-6.21, 1.24, 25.15], [-6.21, 2.77, 25.7], [-4.44, 4.68, 25.79], [-6.2, 4.68, 26.4], [-6.19, 0.24, 26.62], [-5.94, 4.16, 27.93], [-0.88, 1.88, 6.98], [-0.89, 5.88, 8.36], [-0.89, 1.48, 8.49], [-2.66, 1.51, 9.1], [-0.89, 3.38, 9.23], [-0.89, 4.91, 9.78], [-2.66, 5.21, 10.24], [-0.89, 0.82, 10.73], [-2.67, 1.13, 11.17], [-2.66, 2.66, 11.7], [-0.89, 4.53, 11.87], [-2.66, 4.57, 12.48], [-2.66, 0.15, 12.6], [-0.89, 1.95, 13.97], [-2.66, 4.15, 13.98], [-0.89, 5.95, 15.35], [-0.89, 1.55, 15.5], [-2.66, 1.56, 16.1], [-0.89, 3.43, 16.25], [-0.89, 4.97, 16.78], [-2.66, 5.29, 17.26], [-0.89, 0.85, 17.7], [-2.66, 1.16, 18.17], [-2.66, 2.71, 18.7], [-0.89, 4.58, 18.86], [-2.66, 4.58, 19.46], [-2.66, 0.19, 19.6], [-0.89, 1.99, 20.97], [-2.66, 4.18, 20.98], [-0.89, 6.02, 22.38], [-0.89, 1.64, 22.49], [-2.66, 1.64, 23.11], [-0.89, 3.51, 23.25], [-0.91, 5.04, 23.78], [-2.66, 5.33, 24.27], [-0.9, 0.97, 24.75], [-2.66, 1.32, 25.15], [-2.66, 2.82, 25.77], [-0.92, 4.69, 25.91], [-2.73, 4.77, 26.46], [-2.68, 0.32, 26.61], [-3.05, 4.43, 28.02], [-7.98, 1.88, 6.98], [-7.99, 5.88, 8.36], [-7.98, 1.48, 8.49], [-9.76, 1.51, 9.1], [-7.99, 3.38, 9.23], [-7.99, 4.91, 9.78], [-9.76, 5.21, 10.24], [-7.99, 0.82, 10.73], [-9.76, 1.13, 11.17], [-9.76, 2.66, 11.7], [-7.99, 4.53, 11.87], [-9.76, 4.57, 12.48], [-9.76, 0.15, 12.6], [-7.99, 1.95, 13.97], [-9.76, 4.15, 13.98], [-7.99, 5.95, 15.35], [-7.99, 1.55, 15.5], [-9.76, 1.56, 16.1], [-7.99, 3.43, 16.25], [-7.99, 4.97, 16.78], [-9.76, 5.29, 17.26], [-7.99, 0.85, 17.7], [-9.76, 1.16, 18.17], [-9.76, 2.71, 18.7], [-7.99, 4.58, 18.86], [-9.76, 4.58, 19.46], [-9.76, 0.19, 19.6], [-7.99, 1.99, 20.97], [-9.76, 4.18, 20.98], [-8.0, 6.01, 22.37], [-7.98, 1.63, 22.48], [-9.76, 1.63, 23.1], [-7.98, 3.5, 23.24], [-7.97, 5.04, 23.77], [-9.77, 5.32, 24.29], [-7.98, 0.94, 24.74], [-9.76, 1.29, 25.12], [-9.76, 2.81, 25.66], [-7.96, 4.67, 25.84], [-9.77, 4.77, 26.29], [-9.75, 0.31, 26.6], [-9.71, 4.27, 27.86], [-9.93, 4.14, 50.49], [-3.73, 1.89, 50.62], [-0.14, 0.15, 50.62], [-1.94, 1.02, 49.12], [-1.04, 3.3, 49.17], [-2.84, 4.98, 49.17], [-9.92, 4.14, 47.62], [-3.7, 1.87, 47.64], [-0.17, 0.17, 47.64], [-1.94, 1.02, 46.14], [-1.03, 3.3, 46.14], [-2.84, 4.98, 46.14], [-9.93, 4.14, 44.64], [-3.7, 1.86, 44.63], [-0.18, 0.18, 44.64], [-1.94, 1.02, 43.13], [-1.04, 3.3, 43.13], [-2.84, 4.98, 43.13], [-9.93, 4.14, 41.63], [-3.7, 1.86, 41.62], [-0.18, 0.18, 41.63], [-1.94, 1.02, 40.12], [-1.04, 3.3, 40.12], [-2.84, 4.98, 40.12], [-9.93, 4.14, 38.62], [-3.7, 1.86, 38.62], [-0.18, 0.18, 38.62], [-1.94, 1.02, 37.11], [-1.04, 3.3, 37.11], [-2.84, 4.98, 37.11], [-9.93, 4.14, 35.61], [-3.7, 1.86, 35.61], [-0.18, 0.18, 35.61], [-1.94, 1.02, 34.1], [-1.04, 3.3, 34.1], [-2.85, 4.98, 34.1], [-9.92, 4.14, 32.65], [-3.71, 1.87, 32.61], [-0.17, 0.17, 32.62], [-1.95, 1.02, 31.13], [-1.03, 3.31, 31.09], [-2.86, 4.97, 31.05], [-9.92, 4.12, 29.75], [-3.71, 1.87, 29.65], [-0.17, 0.16, 29.73], [-4.6, 4.14, 50.49], [-9.06, 1.89, 50.62], [-5.47, 0.15, 50.62], [-7.26, 1.02, 49.12], [-6.36, 3.3, 49.17], [-8.16, 4.98, 49.17], [-4.6, 4.14, 47.62], [-9.02, 1.87, 47.64], [-5.5, 0.17, 47.64], [-7.26, 1.02, 46.14], [-6.36, 3.3, 46.14], [-8.17, 4.98, 46.14], [-4.6, 4.14, 44.64], [-9.02, 1.86, 44.63], [-5.5, 0.18, 44.64], [-7.26, 1.02, 43.13], [-6.36, 3.3, 43.13], [-8.16, 4.98, 43.13], [-4.6, 4.14, 41.63], [-9.02, 1.86, 41.62], [-5.5, 0.18, 41.63], [-7.26, 1.02, 40.12], [-6.36, 3.3, 40.12], [-8.16, 4.98, 40.12], [-4.6, 4.14, 38.62], [-9.02, 1.86, 38.62], [-5.5, 0.18, 38.62], [-7.26, 1.02, 37.11], [-6.36, 3.3, 37.11], [-8.16, 4.98, 37.11], [-4.6, 4.14, 35.61], [-9.02, 1.86, 35.61], [-5.5, 0.18, 35.61], [-7.26, 1.02, 34.09], [-6.35, 3.3, 34.09], [-8.16, 4.98, 34.11], [-4.6, 4.14, 32.6], [-9.02, 1.87, 32.62], [-5.49, 0.17, 32.61], [-7.25, 1.02, 31.11], [-6.32, 3.32, 31.01], [-8.16, 4.96, 31.08], [-4.58, 4.17, 29.58], [-9.07, 1.84, 29.72], [-5.45, 0.22, 29.69]], "relaxed_positions_A": [[-4.43, 1.88, 6.98], [-4.44, 5.88, 8.36], [-4.43, 1.48, 8.49], [-6.21, 1.51, 9.1], [-4.44, 3.38, 9.23], [-4.44, 4.91, 9.78], [-6.21, 5.21, 10.24], [-4.44, 0.82, 10.73], [-6.21, 1.13, 11.17], [-6.21, 2.66, 11.7], [-4.44, 4.53, 11.87], [-6.21, 4.57, 12.48], [-6.21, 0.15, 12.6], [-4.44, 1.95, 13.97], [-6.21, 4.15, 13.98], [-4.44, 5.95, 15.35], [-4.44, 1.55, 15.5], [-6.21, 1.56, 16.1], [-4.44, 3.43, 16.25], [-4.44, 4.97, 16.78], [-6.21, 5.29, 17.26], [-4.44, 0.85, 17.7], [-6.21, 1.16, 18.17], [-6.21, 2.71, 18.7], [-4.44, 4.58, 18.86], [-6.21, 4.58, 19.46], [-6.21, 0.19, 19.6], [-4.44, 1.99, 20.97], [-6.21, 4.18, 20.98], [-4.44, 6.0, 22.37], [-4.45, 1.63, 22.49], [-6.22, 1.59, 23.09], [-4.45, 3.47, 23.23], [-4.44, 5.02, 23.75], [-6.22, 5.31, 24.29], [-4.45, 0.92, 24.72], [-6.22, 1.19, 25.17], [-6.23, 2.72, 25.73], [-4.45, 4.64, 25.79], [-6.2, 4.61, 26.4], [-6.2, 0.2, 26.63], [-5.91, 4.14, 27.95], [-0.88, 1.88, 6.98], [-0.89, 5.88, 8.36], [-0.89, 1.48, 8.49], [-2.66, 1.51, 9.1], [-0.89, 3.38, 9.23], [-0.89, 4.91, 9.78], [-2.66, 5.21, 10.24], [-0.89, 0.82, 10.73], [-2.67, 1.13, 11.17], [-2.66, 2.66, 11.7], [-0.89, 4.53, 11.87], [-2.66, 4.57, 12.48], [-2.66, 0.15, 12.6], [-0.89, 1.95, 13.97], [-2.66, 4.15, 13.98], [-0.89, 5.95, 15.35], [-0.89, 1.55, 15.5], [-2.66, 1.56, 16.1], [-0.89, 3.43, 16.25], [-0.89, 4.97, 16.78], [-2.66, 5.29, 17.26], [-0.89, 0.85, 17.7], [-2.66, 1.16, 18.17], [-2.66, 2.71, 18.7], [-0.89, 4.58, 18.86], [-2.66, 4.58, 19.46], [-2.66, 0.19, 19.6], [-0.89, 1.99, 20.97], [-2.66, 4.18, 20.98], [-0.9, 5.99, 22.38], [-0.9, 1.64, 22.49], [-2.67, 1.61, 23.1], [-0.9, 3.48, 23.24], [-0.93, 5.03, 23.77], [-2.68, 5.31, 24.29], [-0.9, 0.91, 24.71], [-2.67, 1.26, 25.16], [-2.67, 2.77, 25.78], [-0.93, 4.65, 25.89], [-2.74, 4.68, 26.44], [-2.69, 0.27, 26.59], [-3.07, 4.4, 28.02], [-7.98, 1.88, 6.98], [-7.99, 5.88, 8.36], [-7.98, 1.48, 8.49], [-9.76, 1.51, 9.1], [-7.99, 3.38, 9.23], [-7.99, 4.91, 9.78], [-9.76, 5.21, 10.24], [-7.99, 0.82, 10.73], [-9.76, 1.13, 11.17], [-9.76, 2.66, 11.7], [-7.99, 4.53, 11.87], [-9.76, 4.57, 12.48], [-9.76, 0.15, 12.6], [-7.99, 1.95, 13.97], [-9.76, 4.15, 13.98], [-7.99, 5.95, 15.35], [-7.99, 1.55, 15.5], [-9.76, 1.56, 16.1], [-7.99, 3.43, 16.25], [-7.99, 4.97, 16.78], [-9.76, 5.29, 17.26], [-7.99, 0.85, 17.7], [-9.76, 1.16, 18.17], [-9.76, 2.71, 18.7], [-7.99, 4.58, 18.86], [-9.76, 4.58, 19.46], [-9.76, 0.19, 19.6], [-7.99, 1.99, 20.97], [-9.76, 4.18, 20.98], [-8.0, 5.99, 22.37], [-7.99, 1.64, 22.49], [-9.77, 1.59, 23.08], [-7.99, 3.48, 23.24], [-7.98, 5.03, 23.76], [-9.78, 5.3, 24.3], [-7.99, 0.88, 24.71], [-9.77, 1.22, 25.14], [-9.77, 2.76, 25.67], [-7.98, 4.63, 25.86], [-9.78, 4.67, 26.27], [-9.77, 0.25, 26.59], [-9.78, 4.24, 27.87], [-9.89, 4.16, 50.51], [-3.7, 1.9, 50.64], [-0.11, 0.16, 50.64], [-1.9, 1.03, 49.15], [-1.0, 3.32, 49.2], [-2.81, 4.99, 49.2], [-9.89, 4.15, 47.64], [-3.67, 1.88, 47.66], [-0.14, 0.18, 47.66], [-1.91, 1.03, 46.16], [-1.0, 3.31, 46.16], [-2.81, 4.99, 46.16], [-9.9, 4.15, 44.66], [-3.66, 1.88, 44.66], [-0.14, 0.19, 44.66], [-1.91, 1.03, 43.15], [-1.01, 3.31, 43.15], [-2.81, 4.99, 43.15], [-9.9, 4.15, 41.65], [-3.66, 1.88, 41.65], [-0.14, 0.19, 41.65], [-1.91, 1.03, 40.14], [-1.01, 3.31, 40.14], [-2.81, 4.99, 40.14], [-9.9, 4.15, 38.64], [-3.66, 1.88, 38.64], [-0.14, 0.19, 38.64], [-1.91, 1.03, 37.13], [-1.01, 3.31, 37.13], [-2.81, 4.99, 37.13], [-9.9, 4.15, 35.63], [-3.66, 1.88, 35.63], [-0.14, 0.19, 35.63], [-1.92, 1.03, 34.12], [-1.02, 3.32, 34.13], [-2.82, 4.99, 34.11], [-9.89, 4.16, 32.68], [-3.67, 1.88, 32.61], [-0.15, 0.19, 32.64], [-1.91, 1.03, 31.13], [-0.98, 3.33, 31.12], [-2.82, 5.0, 31.04], [-9.88, 4.14, 29.74], [-3.66, 1.87, 29.62], [-0.12, 0.21, 29.71], [-4.57, 4.16, 50.51], [-9.03, 1.9, 50.64], [-5.44, 0.16, 50.64], [-7.23, 1.03, 49.15], [-6.33, 3.32, 49.2], [-8.13, 4.99, 49.2], [-4.57, 4.15, 47.64], [-8.99, 1.88, 47.66], [-5.46, 0.18, 47.66], [-7.23, 1.03, 46.16], [-6.33, 3.31, 46.16], [-8.14, 4.99, 46.16], [-4.57, 4.15, 44.66], [-8.99, 1.88, 44.66], [-5.47, 0.19, 44.66], [-7.23, 1.03, 43.15], [-6.33, 3.31, 43.15], [-8.13, 4.99, 43.15], [-4.57, 4.15, 41.65], [-8.99, 1.88, 41.65], [-5.47, 0.19, 41.65], [-7.23, 1.03, 40.14], [-6.33, 3.31, 40.14], [-8.13, 4.99, 40.14], [-4.57, 4.15, 38.64], [-8.99, 1.88, 38.64], [-5.47, 0.19, 38.64], [-7.23, 1.03, 37.13], [-6.33, 3.31, 37.13], [-8.13, 4.99, 37.13], [-4.57, 4.15, 35.63], [-8.99, 1.88, 35.63], [-5.47, 0.19, 35.63], [-7.22, 1.03, 34.12], [-6.32, 3.32, 34.11], [-8.12, 5.0, 34.13], [-4.57, 4.15, 32.6], [-8.99, 1.88, 32.64], [-5.46, 0.19, 32.62], [-7.22, 1.04, 31.13], [-6.3, 3.32, 31.02], [-8.15, 4.98, 31.11], [-4.56, 4.18, 29.58], [-9.01, 1.84, 29.7], [-5.42, 0.25, 29.7]], "largest_force_eV_per_A": 0.064}, "notes_on_the_results": {"warnings": ["Alone, the slab of RuAs₂ has states deep in its gap, as a face that isn't fully reconstructed does. Its bare levels, the dipole and the work may therefore be far from a real surface's, and so may the line-up where the crystals hardly bond.", "The joined cell has next to no gap in r²SCAN, so the offsets depend on how the states there are filled."]}, "run_times": ["structure search with the learned potential PET-MAD and D3 (216 atoms): 725 s on 16 vCPUs (AMD EPYC).", "r²SCAN+rVV10 potentials and edges of a bulk crystal in our DFT code, 2 runs (6 to 14 atoms): 6 to 9 s each on 16 vCPUs (AMD EPYC).", "HSE06 band edges of a bulk crystal in our DFT code, 2 runs (6 to 14 atoms): 8 to 11 s each on 16 vCPUs (AMD EPYC).", "r²SCAN+rVV10 relaxation of a slab in our DFT code, 3 runs (90 to 216 atoms): 82 to 1,659 s each on 16 vCPUs (AMD EPYC).", "r²SCAN+rVV10 single point of a slab in our DFT code, 3 runs (90 to 216 atoms): 52 to 666 s each on 16 vCPUs (AMD EPYC, Intel Xeon)."]}